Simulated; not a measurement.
{"formula": "MgFe3Rh4", "space_group": "R-3m", "property": "Bader charges", "method": {"name": "r²SCAN, with Bader's analysis of the density", "program": "our DFT code", "known_error": "In our tests on over 100 crystals, our DFT code's and VASP's mean charges of an element differed by 0.01 e in the median, and by about 0.3 e at most, in perchlorates, where our DFT code's match a calculation with all the electrons."}, "notes": ["Sites are numbered by element in the order of the structure's list, and are given only where an element's atoms differ by 0.05 e or more.", "A Bader charge is not an oxidation state: in a salt it's usually smaller, and in an alloy it also counts how the atoms share the space.", "Our own script averages the atoms' charges, and gives any maximum of the density on a bond between two like atoms of a non-metal or metalloid to those atoms.", "Electrons between the atoms, as in an electride, count as an atom's unless the density has a maximum there.", "The remaining notes are on the crystal's structure and ground state.", "r²SCAN can give a metal moments that are too large, or that the real one lacks, and can choose the wrong order."], "caution": "The crystal's structure or ground state is in some doubt; see the notes after the results.", "values": {"mean_charges_e": {"Mg": 1.6, "Fe": 0.66, "Rh": -0.89}, "charges_of_unlike_sites_e": {"Fe1": 0.71, "Fe2": 0.63, "Rh1": -0.75, "Rh2": -1.03}, "mean_basin_volumes_Å3": {"Mg": 4.8, "Fe": 10.6, "Rh": 18.2}}, "structure": {"cell": {"a": 4.26, "c": 20.897}, "sites": [["Mg", "3a", 0, 0, 0], ["Fe", "3b", 0, 0, 0.5], ["Fe", "6c", 0, 0, 0.2513], ["Rh", "6c", 0, 0, 0.1281], ["Rh", "6c", 0, 0, 0.3781]], "relaxed_in": "r²SCAN", "starting_structure": "a guess, made by putting other elements into another crystal's structure, and relaxing or resizing it with learned potentials"}, "ground_state": {"method": "r²SCAN", "program": "our DFT code", "energy_above_hull_meV_per_atom": 0, "magnetic_order": "ferromagnetic"}, "notes_on_the_results": {"notes": ["The remaining notes are on the crystal's structure and ground state.", "The ground state leaves out spin–orbit coupling, which is strong on Rh, and can change or remove the moments, and with them the order and any gap."]}, "run_times": {"this_property": ["Our DFT code, r²SCAN single point with Bader charges (8 atoms, 864 k-points, spin-polarised): 66 s on 4 vCPUs (AMD EPYC)."]}}